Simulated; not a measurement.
{"property": "nucleation of a metal on a surface: a small cluster, flat against heaped", "metal": "Sb", "atoms": 5, "substrate": "α-cristobalite SiO₂(101) with 2.4 OSiMe₃ and 2.4 OH per nm²", "series": ["Sb clusters on α-cristobalite SiO₂(101) with 2.4 OSiMe₃ and 2.4 OH per nm², by the number of atoms", "Clusters of 5 atoms on α-cristobalite SiO₂(101) with 2.4 OSiMe₃ and 2.4 OH per nm², by the metal", "Clusters of 5 Sb atoms, by the substrate"], "slab": "The slab was cut from the bulk crystal, with two sheets of tetrahedra. Its lowest layers are held at the bulk's places, and their cut bonds are capped with H. Its top was annealed with the learned potential PET-MAD-S 1.6, and r²SCAN+rVV10 then chose among several forms. SiMe₃ took the place of H in half of the silanols. Its cell has 160 atoms. The groups are crowded, and this is one of several ways to place them.", "method": "Plane-wave PAW DFT, with a dipole correction, a 2×2 k-mesh and 0.03 eV of Gaussian smearing, from which the energies are extrapolated to none. r²SCAN+rVV10 (cutoff 570 eV) chose the structures. PBEsol (510 eV) and rev-vdW-DF2 (510 eV) relaxed those again wherever they give a value, with no wider search. All are on r²SCAN+rVV10's lattice. In the DFT code each final energy had a search for lower electronic states with collinear spins, which doesn't try every magnetic order. There is no spin–orbit, zero-point or thermal term, and no vibrations were calculated. The free atom is in each method's lowest state, which needn't be the real atom's.", "search": "The learned potentials PET-MAD-S v1.6.0 and PET-OMat-S v1.0.0 (with D3) and a third one relaxed 586 random, grown and altered starts, some of them as deep as the lone adatom, and any that split or came within 4.3 Å of its periodic image was dropped. r²SCAN+rVV10 at 450 eV on a 1×1 k-mesh shifted off Γ began to relax 30 of their low structures, and went on with 5, of which 3 had the full settings. A potential also chose some of the relaxations' steps, but every structure here ends on DFT's own forces (at most 0.06 eV/Å, or 0.08 in the other relaxed methods).", "definitions": "A cluster is heaped if an atom sits on top of others, or stands over 1.2 Å above one and clearly further from the slab, so an upright one counts. Any other is called flat, and can be tilted, puckered or even three-dimensional. Either may be a saddle. One under which a bond of the slab has parted counts apart, as reacted. Reactions, alloying and defects weren't searched for. But for their difference, the energies are of the lower of flat and heaped, and a positive binding is a gain.", "known_errors": "This method missed our own marks against measurements. In r²SCAN+rVV10, dimers' binding on metals had a median error of 47% (0.09 eV; always guessing the measured median gives 34%), too strong in 6 of 14, with the right sign in 10 of 11 changes over 0.1 eV. Lone atoms' binding, nearly all on metals, had a median error of 26% (0.53 eV; always guessing the measured median gives 15%), too strong in 21 of 26, with the right sign in 48 of 62 changes over 0.1 eV. Whether the flat cluster of six is the lower gave the observed wetting in 50 of 59 pairs, and wrongly said 'wets' in 9 and 'does not wet' in 0, while guessing that metals alone are wetted gets 50. No nitride, silica or passivated face was among these. A search of twice the effort from another seed, on 25 random pairs of this sort, ended over 0.1 eV lower for 8 of 129 structures and as much higher for 1 (by at most 1.2 eV, or 11% of that one's binding against free atoms). It found 6 forms that the first hadn't, and missed 3. With a denser mesh (and a metal one layer thicker) or a wider sheet, the binding per atom of 12 clusters of four against free atoms moved by at most 0.09 eV (2%). Heaped less flat moved by at most 0.11 eV (10% of its mean size), but for one case whose new search missed the lowest heap, by 2.0 eV.", "doubts": ["Some of these results are doubtful; see the notes after them."], "note": "Its flat form's atoms differ in height by 1.4 Å, so that form isn't a level layer. Its heaped form reaches 2.9 Å deeper than the flat one, into the surface or a hollow of it, and so isn't a mound on top.", "energies_eV": {"heaped less flat, for the whole cluster (positive if flat is lower)": {"r²SCAN+rVV10": -1.42, "PBEsol": -1.19, "rev-vdW-DF2": -1.18}, "binding per atom, against lone adatoms": {"r²SCAN+rVV10": 2.0, "PBEsol": 2.46, "rev-vdW-DF2": 2.14}, "binding of the last atom, against a lone adatom": {"r²SCAN+rVV10": 1.5, "PBEsol": 1.81, "rev-vdW-DF2": 1.6}, "binding per atom, against free atoms": {"r²SCAN+rVV10": 2.25, "PBEsol": 2.48, "rev-vdW-DF2": 2.38}, "binding against two clusters, of 3 and 2 atoms": {"r²SCAN+rVV10": 2.4, "PBEsol": 2.61, "rev-vdW-DF2": 2.22}}, "agreement_on_the_sign": {"heaped less flat, for the whole cluster (positive if flat is lower)": "all 3 methods agree", "binding per atom, against lone adatoms": "all 3 methods agree"}, "structures_in_r²SCAN+rVV10": {"surface_cell_ang": [[12.86, 0.0], [-2.05, 12.69]], "flat": {"shape": "planar", "raised_atoms": 0, "distances_between_neighbours_ang": [2.66, 2.69, 2.69, 2.75, 2.76], "each_atom's_nearest_in_the_slab_ang": ["H 3.38", "H 3.09, H 3.27", "H 3.37", "H 3.40", "H 3.71"], "heights_over_the_clean_slab's_highest_atom_but_H_ang": [2.12, 2.03, 3.41, 3.44, 2.4], "largest_move_of_a_slab_atom_but_H_ang": 1.57, "bader_charge_e": 0.06, "atoms'_Hirshfeld_moments_muB": [-0.2, 0.5, 0.1, 0.4, 0.1], "moment_of_the_cell_muB": 1.0, "highest_filled_and_lowest_empty_level_on_the_mesh_from_the_vacuum_eV": [-5.56, -4.89], "binding_within_the_cluster_lifted_off_and_frozen_eV": 9.5, "binding_of_that_frozen_cluster_to_the_slab_eV": 0.31, "distance_to_its_periodic_image_ang": 8.7, "atoms_from_its_middle_ang": ["Sb 1.72 -1.58 -0.56", "Sb -0.96 -1.86 -0.65", "Sb -0.43 2.16 0.73", "Sb 1.94 0.75 0.76", "Sb -2.27 0.53 -0.28"], "nearest_slab_atoms_ang": ["H -1.06 -2.58 -3.66", "H -3.30 -2.98 -2.63", "H 0.69 1.35 -2.34", "H 4.04 -0.03 -2.47", "H -1.37 -5.23 -1.72", "H 3.35 1.59 -2.41"]}, "heaped": {"shape": "three-dimensional", "raised_atoms": 2, "distances_between_neighbours_ang": [2.8, 2.84, 2.85, 2.87, 2.87, 2.87, 2.87], "each_atom's_nearest_in_the_slab_ang": ["H 3.23", "H 3.38", "H 2.98", "H 3.03, H 3.07, H 3.15, H 3.20, H 3.36", "H 3.41"], "heights_over_the_clean_slab's_highest_atom_but_H_ang": [1.29, 2.93, 1.25, -0.87, 2.94], "largest_move_of_a_slab_atom_but_H_ang": 0.39, "bader_charge_e": 0.1, "atoms'_Hirshfeld_moments_muB": [0.0, 0.1, 0.0, 0.7, 0.1], "moment_of_the_cell_muB": 1.0, "highest_filled_and_lowest_empty_level_on_the_mesh_from_the_vacuum_eV": [-4.68, -3.39], "binding_within_the_cluster_lifted_off_and_frozen_eV": 10.58, "binding_of_that_frozen_cluster_to_the_slab_eV": 0.65, "distance_to_its_periodic_image_ang": 10.0, "atoms_from_its_middle_ang": ["Sb -1.27 1.38 -0.21", "Sb 1.05 0.96 1.42", "Sb 1.29 -1.35 -0.26", "Sb -0.07 -0.02 -2.38", "Sb -0.99 -0.96 1.43"], "nearest_slab_atoms_ang": ["H 0.38 -3.06 -2.52", "H 0.07 2.99 -2.68", "H -2.15 -2.23 -1.52", "H 2.19 0.08 -4.64", "H -4.27 1.57 -1.61", "H 2.65 1.72 -1.46", "H 2.82 3.18 -0.48"]}}, "lone_adatom": {"binding_against_the_free_atom_eV": {"r²SCAN+rVV10": 0.24, "PBEsol": 0.02, "rev-vdW-DF2": 0.24}, "in_r²SCAN+rVV10": {"each_atom's_nearest_in_the_slab_ang": ["H 3.01, H 3.09, H 3.15, H 3.41, H 3.41"], "heights_over_the_clean_slab's_highest_atom_but_H_ang": [-1.04], "largest_move_of_a_slab_atom_but_H_ang": 0.35, "bader_charge_e": 0.07, "atoms'_Hirshfeld_moments_muB": [2.6], "moment_of_the_cell_muB": 3.0, "highest_filled_and_lowest_empty_level_on_the_mesh_from_the_vacuum_eV": [-5.12, -2.84]}}, "free_atom's_unpaired_electrons": {"r²SCAN+rVV10": 3.0, "PBEsol": 3.0, "rev-vdW-DF2": 3.0, "HSE06+D3(BJ)": 3.0}, "clean_slab_in_r²SCAN+rVV10": {"band_edges_from_the_vacuum_on_a_2x2_mesh_through_Gamma_eV": [-6.86, -0.93]}, "other_runs": "Those of the lone adatom, the clean slab and the other references are in this pair's record of two atoms, and each smaller cluster's in its own.", "notes_on_the_results": {"doubts": ["The lone adatom lies 1.0 Å below the slab's highest atom but H, and so in the surface or a hollow of it.", "Under the heaped cluster of 4, a slab atom over 4.5 Å away moved by 0.5 Å, so its energy may include a change of the surface itself.", "Under the flat cluster, a slab atom over 4.5 Å away moved by 1.5 Å, so its energy may include a change of the surface itself.", "An atom of the heaped cluster lies 0.9 Å below the slab's highest atom but H, and so in the surface or a hollow of it.", "In r²SCAN+rVV10 the lone adatom has sunk into the surface, while 4 of the 5 atoms of the cluster that the energies use lie over 1.5 Å higher. So its bindings against lone adatoms include the cost of bringing those up, and don't say how atoms bind when they meet on top of the surface."]}, "run_times": ["relaxations with a learned potential, and not DFT, 4 runs (165 atoms): 1 to 35 s each on one shared H100.", "search for a cluster's structures on the learned potential PET-MAD-S v1.6.0 (165 atoms): 2,089 s on 8 vCPUs (AMD EPYC).", "search for a cluster's structures on the learned potential PET-OMat-S v1.0.0 (165 atoms): 1,435 s on 8 vCPUs (Intel Xeon).", "r²SCAN+rVV10 points of a first look at a cluster (first steps chosen on PET-MAD-S v1.6.0, corrected to them), in the DFT code, 16 runs (165 atoms): 21 to 39 s each on one H100.", "r²SCAN+rVV10 points of a first look at a cluster (first steps chosen on PET-OMat-S v1.0.0, corrected to them), in the DFT code, 10 runs (165 atoms): 19 to 36 s each on one H100.", "r²SCAN+rVV10 points of a first look at a cluster, in the DFT code, 4 runs (165 atoms): 12 to 15 s each on one H100.", "r²SCAN+rVV10 points that relax a cluster (first steps chosen on PET-OMat-S v1.0.0, corrected to them), in the DFT code (165 atoms): 54 s on one H100.", "r²SCAN+rVV10 points that relax a cluster, in the DFT code, 2 runs (165 atoms): 14 s each on one H100.", "r²SCAN+rVV10 points that relax a cluster, with the search for lower states (first steps chosen on PET-OMat-S v1.0.0, corrected to them), in the DFT code (165 atoms): 85 s on one H100.", "r²SCAN+rVV10 points that relax a cluster, with the search for lower states, in the DFT code (165 atoms): 21 s on one H100.", "r²SCAN+rVV10 points that relax a cluster, with the search for lower states (first steps chosen on PET-MAD-S v1.6.0, corrected to them), in the DFT code (165 atoms): 58 s on one H100.", "search for a cluster's structures at the lone adatom's depth, on the learned potential PET-MAD-S v1.6.0, 2 runs (165 atoms): 924 to 1,092 s each on 16 vCPUs (AMD EPYC, Intel Xeon).", "search for a cluster's structures at the lone adatom's depth, on the learned potential PET-OMat-S v1.0.0, 2 runs (165 atoms): 713 to 1,029 s each on 16 vCPUs (AMD EPYC, Intel Xeon).", "relaxation of a cluster on the slab, with no result as it stopped with an error: 8 s on one H100.", "PBEsol points that relax a cluster, with the search for lower states (first steps chosen on PET-OMat-S v1.0.0, corrected to them), in the DFT code (165 atoms): 809 s on 16 vCPUs (AMD EPYC 9755).", "rev-vdW-DF2 points that relax a cluster, with the search for lower states (first steps chosen on PET-OMat-S v1.0.0, corrected to them), in the DFT code (165 atoms): 56 s on one H100.", "r²SCAN+rVV10 single points of a cluster lifted off its slab, with the search for lower states, in the DFT code, 2 runs (5 atoms): 10 to 11 s each on one H100.", "PBEsol points that relax a cluster, with the search for lower states, in the DFT code (165 atoms): 36 s on one H100.", "rev-vdW-DF2 points that relax a cluster, with the search for lower states, in the DFT code (165 atoms): 32 s on one H100."]}